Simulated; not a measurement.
{"material": "amorphous Si₅₅Al₄₅ oxynitride with 10% N", "family": "silicate, aluminate and oxynitride glasses", "design": {"Al": 45, "Mg": 0, "Sr": 0, "La": 0, "Y": 0, "Sc": 0, "Ta": 0, "Ti": 0, "nitrogen": 10}, "nominal_atomic_percent": {"Si": 20.44, "Al": 16.73, "O": 56.55, "N": 6.28}, "method": "One small cell of this glass, which a learned potential quenched from the melt. r²SCAN in the DFT code relaxed the atoms without spin, in a cell whose volume the potential had set, and HSE06 was run on the result. A gap lies between a cell's highest filled and lowest empty levels at Γ, so tail and defect states count. The formation energy is from the elements' crystals and O₂ and N₂ molecules, with no correction. The quench is many orders of magnitude faster than any real melt's, and the glass has no hydrogen or pores, so a deposited film may be denser or lighter. This composition may crystallise, unmix or lose nitrogen when it is really melted.", "check_against_measurements": "None of these values has been checked against measurements.", "atoms_in_the_cell": {"Al": 13, "N": 5, "O": 44, "Si": 16}, "shows_crystalline_order": false, "formation_energy_ev_per_atom": -2.759, "r2scan_gap_ev": 4.036, "hse06_gap_ev": 5.031, "relaxation": {"converged": true, "steps": 4, "energy_change_ev": -0.064, "largest_force_left_ev_per_angstrom": 0.067}, "structure_from_the_learned_potential": {"cubic_cell_side_angstrom": 10.063, "positions_angstrom": {"Al": [[0.807, 5.978, 3.823], [5.887, 8.213, 4.869], [4.086, 5.974, 8.333], [3.776, 9.651, 5.691], [6.096, 9.748, 7.926], [6.907, 7.329, 0.257], [2.94, 4.306, 5.481], [2.945, 3.302, 9.769], [1.117, 5.733, 7.147], [9.63, 7.611, 9.111], [9.267, 7.684, 5.25], [3.745, 6.81, 3.671], [5.204, 1.405, 0.345]], "N": [[0.076, 1.375, 7.321], [2.479, 9.932, 6.969], [0.138, 5.488, 2.17], [0.124, 4.239, 7.553], [8.727, 7.552, 0.635]], "O": [[6.297, 2.371, 5.922], [9.642, 2.909, 1.861], [7.494, 0.676, 8.13], [9.636, 7.486, 3.507], [5.414, 9.189, 6.404], [4.357, 3.647, 4.736], [0.101, 9.056, 5.763], [5.486, 6.501, 4.086], [3.724, 7.34, 9.38], [8.46, 0.695, 2.517], [9.777, 9.261, 8.319], [3.947, 8.28, 4.616], [4.106, 1.07, 4.92], [0.908, 6.856, 8.413], [3.29, 9.302, 1.254], [7.096, 4.528, 4.62], [3.087, 2.432, 8.26], [1.556, 3.239, 5.613], [6.759, 8.167, 8.562], [5.55, 6.212, 7.33], [5.916, 2.955, 0.139], [7.494, 7.522, 5.904], [2.01, 0.387, 9.436], [8.954, 2.944, 5.502], [4.702, 0.477, 8.806], [5.55, 7.928, 1.105], [8.374, 6.358, 8.088], [6.169, 0.401, 1.309], [6.674, 9.296, 3.769], [7.583, 6.203, 2.612], [7.535, 4.093, 7.393], [5.586, 4.63, 2.172], [9.228, 1.163, 10.038], [8.986, 4.496, 9.919], [1.041, 0.718, 1.788], [6.496, 5.649, 9.932], [4.139, 4.65, 9.7], [6.131, 1.86, 3.427], [3.458, 1.852, 0.859], [0.273, 6.253, 5.563], [3.335, 6.88, 2.012], [1.491, 3.866, 0.353], [2.513, 5.658, 4.274], [2.908, 5.35, 7.036]], "Si": [[6.951, 6.968, 7.412], [3.963, 7.827, 0.855], [9.577, 1.339, 1.558], [0.084, 4.22, 1.032], [6.445, 5.355, 3.374], [9.042, 6.749, 2.089], [0.225, 2.915, 6.489], [6.833, 0.506, 2.78], [8.773, 4.682, 8.311], [3.079, 0.816, 8.266], [0.754, 9.884, 6.959], [2.398, 0.52, 0.932], [5.621, 4.48, 0.509], [7.469, 3.488, 5.85], [9.038, 0.743, 8.509], [5.171, 2.236, 4.715]]}}, "structure_relaxed_by_dft": {"cubic_cell_side_angstrom": 10.063, "positions_angstrom": {"Al": [[0.791, 5.955, 3.828], [5.87, 8.217, 4.858], [4.076, 5.985, 8.346], [3.771, 9.643, 5.699], [6.094, 9.738, 7.934], [6.91, 7.338, 0.291], [2.954, 4.302, 5.468], [2.932, 3.295, 9.78], [1.116, 5.74, 7.167], [9.632, 7.614, 9.118], [9.278, 7.676, 5.253], [3.732, 6.812, 3.657], [5.213, 1.414, 0.343]], "N": [[0.075, 1.379, 7.311], [2.479, 9.932, 6.98], [0.134, 5.478, 2.158], [0.137, 4.246, 7.562], [8.732, 7.561, 0.642]], "O": [[6.324, 2.373, 5.883], [9.591, 2.908, 1.858], [7.49, 0.671, 8.125], [9.657, 7.461, 3.513], [5.414, 9.182, 6.406], [4.371, 3.642, 4.728], [0.126, 9.041, 5.766], [5.474, 6.505, 4.076], [3.733, 7.356, 9.387], [8.467, 0.667, 2.53], [9.78, 9.263, 8.312], [3.942, 8.288, 4.605], [4.113, 1.079, 4.977], [0.923, 6.876, 8.425], [3.316, 9.317, 1.284], [7.111, 4.54, 4.603], [3.077, 2.424, 8.267], [1.571, 3.238, 5.609], [6.765, 8.161, 8.575], [5.548, 6.217, 7.327], [5.93, 2.965, 0.143], [7.494, 7.519, 5.91], [2.017, 0.365, 9.454], [8.977, 2.965, 5.496], [4.702, 0.475, 8.805], [5.544, 7.917, 1.134], [8.385, 6.358, 8.076], [6.205, 0.399, 1.269], [6.644, 9.288, 3.739], [7.568, 6.242, 2.604], [7.546, 4.086, 7.384], [5.597, 4.644, 2.165], [9.222, 1.158, 10.037], [8.971, 4.503, 9.91], [1.042, 0.734, 1.79], [6.478, 5.672, 9.938], [4.124, 4.66, 9.717], [6.085, 1.835, 3.39], [3.474, 1.85, 0.859], [0.284, 6.247, 5.572], [3.309, 6.879, 2.001], [1.456, 3.829, 0.335], [2.505, 5.656, 4.273], [2.904, 5.357, 7.034]], "Si": [[6.952, 6.965, 7.422], [3.963, 7.831, 0.868], [9.57, 1.331, 1.557], [0.06, 4.199, 1.023], [6.446, 5.369, 3.367], [9.046, 6.745, 2.094], [0.239, 2.936, 6.488], [6.831, 0.5, 2.755], [8.775, 4.684, 8.304], [3.067, 0.811, 8.285], [0.758, 9.883, 6.966], [2.406, 0.522, 0.948], [5.613, 4.49, 0.507], [7.486, 3.492, 5.832], [9.04, 0.739, 8.501], [5.176, 2.227, 4.705]]}}, "run_times": ["a learned potential's quench at 7 K/ps in LAMMPS, 4 melts to a run, 4 runs (398 to 401 atoms): 4,199 to 4,245 s each on 4 vCPUs (AMD EPYC).", "a learned potential's quench of 6 small cells in LAMMPS (78 atoms): 234 s on 4 vCPUs (AMD EPYC).", "r²SCAN relaxation, 6 runs (78 atoms): 16 to 73 s each on 16 vCPUs (AMD EPYC, Intel Xeon).", "r²SCAN single point, 6 runs (78 atoms): 5 to 16 s each on 16 vCPUs (AMD EPYC, Intel Xeon).", "HSE06 single point, 6 runs (78 atoms): 16 to 36 s each on 16 vCPUs (Intel Xeon)."]}